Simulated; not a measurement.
{"formula": "Ba2Cu3F12", "space_group": "P-1", "property": "Bader charges", "method": {"name": "r²SCAN, with Bader's analysis of the density", "program": "our DFT code", "known_error": "In our tests on over 100 crystals, our DFT code's and VASP's mean charges of an element differed by 0.01 e in the median, and by about 0.3 e at most, in perchlorates, where our DFT code's match a calculation with all the electrons."}, "notes": ["A Bader charge is not an oxidation state: in a salt it's usually smaller, and in an alloy it also counts how the atoms share the space.", "Our own script averages the atoms' charges, and gives any maximum of the density on a bond between two like atoms of a non-metal or metalloid to those atoms.", "The remaining notes are on the crystal's structure and ground state.", "r²SCAN can choose the wrong magnetic order, or give one to a crystal that really has none."], "caution": "The crystal's structure or ground state is in some doubt; see the notes after the results.", "structure": {"cell": {"a": 5.268, "b": 6.831, "c": 7.389, "alpha": 64.28, "beta": 71.01, "gamma": 73.35}, "sites": [["Ba", "2i", 0.2093, 0.2943, 0.2581], ["Cu", "1a", 0, 0, 0], ["Cu", "2i", 0.44, 0.7227, 0.337], ["F", "2i", 0.0503, 0.7179, 1.0001], ["F", "2i", 0.1066, 0.8861, 0.2586], ["F", "2i", 0.254, 0.4637, 0.5418], ["F", "2i", 0.3771, 0.0311, 0.8401], ["F", "2i", 0.3206, 0.8453, 0.5389], ["F", "2i", 0.4686, 0.4074, 0.8554]], "relaxed_in": "r²SCAN", "starting_structure": "a guess, made by putting other elements into another crystal's structure, and relaxing or resizing it with learned potentials"}, "values": {"mean_charges_e": {"Ba": 1.77, "Cu": 1.66, "F": -0.71}, "mean_basin_volumes_Å3": {"Ba": 23.3, "Cu": 7.4, "F": 12.9}}, "ground_state": {"method": "r²SCAN", "program": "our DFT code", "energy_above_hull_meV_per_atom": 0, "magnetic_order": "antiferromagnetic"}, "notes_on_the_results": {"notes": ["The remaining notes are on the crystal's structure and ground state.", "Without a U, the gap in r²SCAN of a compound with moments on an open d shell can be several times too narrow."]}, "run_times": {"this_property": ["Our DFT code, r²SCAN single point with Bader charges (34 atoms, 120 k-points, spin-polarised): 89 s on 16 vCPUs (AMD EPYC)."]}}